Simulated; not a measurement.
{"formula": "K2Cd3O4", "space_group": "C2/c", "property": "effective masses", "method": {"name": "r²SCAN without spin–orbit coupling or phonons, as the bare bands' conductivity masses, averaged over each edge's carriers at 300 K", "program": "The DFT code and BoltzTraP2 26.3.1"}, "notes": ["A carrier's mass is the harmonic mean over directions.", "The distance to the next band is the least at one k-point, among the states within 0.1 eV of the edge.", "The remaining notes are on the crystal's structure and ground state.", "The gap of an oxide of Zn, Cd, In or tetravalent Sn in r²SCAN is often half the real one."], "caution": "Some of these results are doubtful; see the notes after them.", "structure": {"cell": {"a": 15.845, "b": 6.34, "c": 6.44, "beta": 106.19}, "sites": [["K", "8f", 0.1041, 0.0838, 0.4421], ["Cd", "4e", 0, 0.5429, 0.25], ["Cd", "8f", 0.1883, 0.3971, 0.095], ["O", "8f", 0.0518, 0.2908, 0.0621], ["O", "8f", 0.1978, 0.3094, 0.7674]], "relaxed_in": "r²SCAN", "starting_structure": "a guess, made by putting other elements into another crystal's structure, and relaxing or resizing it with learned potentials"}, "values": {"electron_mass_mₑ": 0.33, "electron_masses_by_direction_mₑ": {"at 22° from c": 0.32, "along b": 0.33, "at 15° from [101]": 0.34}, "electron_density_of_states_mass_mₑ": 0.32, "effective_density_of_conduction_states_at_300_K_per_cm3": 4.5e+18, "conduction_bottom_at": "Γ", "distance_to_the_next_conduction_band_eV": 2.89, "hole_mass_mₑ": 3.4, "hole_masses_by_direction_mₑ": {"along b": 2.1, "along c": 3.5, "normal to the bc plane": 9.1}, "hole_density_of_states_mass_mₑ": 4.5, "effective_density_of_valence_states_at_300_K_per_cm3": 2.4e+20, "valence_top_at": "Γ", "distance_to_the_next_valence_band_eV": 0.01}, "ground_state": {"method": "r²SCAN", "program": "dft", "energy_above_hull_meV_per_atom": 15, "magnetic_order": "none"}, "notes_on_the_results": {"notes": ["The gap of these bands, 1.24 eV, is well under HSE06's with spin–orbit coupling, 2.09, so their edges may be other states than the real ones, or have other shapes."], "on_the_method": {"known_error": "We have no test on bands as narrow as its holes', whose masses depend strongly on the functional, and whose real carriers often hop as small polarons."}}, "run_times": {"this_property": ["r²SCAN single point with band energies, 6 runs (18 atoms, 32 k-points): from 10 s (bands at 58 k-points) to 57 s (bands at 320 k-points) on 16 vCPUs (Intel Xeon), summing to 3.4 min.", "BoltzTraP2, band interpolation and Boltzmann transport (18 atoms, 7 bands, 555 irreducible k-points): 24 s on 4 vCPUs (AMD EPYC).", "Together these used 56 vCPU-minutes."]}}